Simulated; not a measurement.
{"formula": "RaScAtO6", "space_group": "P312", "property": "band gap", "method": {"name": "HSE06, without phonons or spin–orbit coupling, but for the values that name the coupling", "program": "dft", "known_error": "In our tests on 150 semiconductors to which it gave 1 to 4 eV, HSE06 missed the measured gap by 0.3 eV on average, and was up to about 1 eV too narrow in ionic ones."}, "notes": ["The change that spin–orbit coupling makes to the gap is from HSE06 made self-consistent with it.", "The remaining notes are on the crystal's structure and ground state.", "Nearly all the compounds of At and Ra from which the hull is built are copies of like elements' compounds, so a missing competing phase is likelier than usual.", "Spin–orbit coupling, left out unless a result names it, is strong in At. In our r²SCAN tests it raised four astatides' formation energies by 0.2 eV per At atom, lowered KAtF₄'s by as much, and narrowed the astatides' gaps by up to 0.9 eV."], "structure": {"cell": {"a": 5.527, "c": 5.883}, "sites": [["Ra", "1a", 0, 0, 0], ["Sc", "1d", "1/3", "2/3", 0.5], ["At", "1f", "2/3", "1/3", 0.5], ["O", "6l", 0.3952, 0.016, 0.6938]], "relaxed_in": "r²SCAN", "starting_structure": "a guess, made by putting other elements into another crystal's structure, with its cell estimated from like compounds, by learned potentials and a fit to DFT's volumes"}, "values": {"band_gap_eV": 2.61, "gap_type": "direct", "valence_top_at": "Γ", "conduction_bottom_at": "Γ", "least_direct_gap_eV": 2.61, "band_gap_with_spin_orbit_eV": 2.59, "least_direct_gap_with_spin_orbit_eV": 2.59}, "ground_state": {"method": "r²SCAN", "program": "dft", "energy_above_hull_meV_per_atom": 57, "band_gap_eV": 1.53, "band_gap_with_spin_orbit_eV": 1.52, "magnetic_order": "none"}, "run_times": {"this_property": ["HSE06 single point with band energies (9 atoms, 4×4×4 k-mesh, bands at 1 k-point): 31 s on 16 vCPUs (Intel Xeon).", "HSE06 single point (9 atoms, 3×3×3 k-mesh): 7 s on 16 vCPUs (Intel Xeon).", "HSE06+SOC single point (9 atoms, 3×3×3 k-mesh): 2.4 min on 16 vCPUs (Intel Xeon).", "Together these used 48 vCPU-minutes."]}}